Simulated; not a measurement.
{"formula": "Ba3V2S7", "space_group": "P6_3", "property": "magnetic ordering temperature, exchange couplings and magnons", "method": {"name": "r²SCAN+rVV10 fit to collinear orders' energies, with a classical Monte Carlo", "program": "The DFT code and UppASD 6.0.2", "known_error": "On insulators in our tests, it came within a quarter of the measured ordering temperature for 8 of 17, and was mostly too high."}, "notes": ["Those differ slightly, which adds to the error of any difference between the runs, and can by itself fail a check.", "These values belong to the calculated collinear order, which may well not be the real one, and another order would have others.", "The couplings are from the energies of collinear orders, with the relaxed crystal held. 10 runs were made, in cells of up to 48 atoms. The k-meshes have 16 to 45 points. The order's distortion, which is averaged out of the structure, is left out of these runs too. It lowers the calculated order, so the model can understate that order's stability and its ordering temperature.", "The Curie–Weiss temperature is much rougher than an ordering temperature, and can have the wrong sign where couplings compete.", "With the same couplings, quantum spins S would have mean-field and Curie–Weiss temperatures (S + 1)/S times as large as these classical ones.", "An element's sites are numbered as they come in the structure.", "The remaining notes are on the crystal's structure and ground state.", "r²SCAN+rVV10 can choose the wrong magnetic order, or give one to a crystal that really has none."], "caution": "Some of these results are doubtful; see the notes after them.", "values": {"curie_temperature_K": null}, "structure": {"cell": {"a": 11.106, "c": 5.941}, "sites": [["Ba", "6c", 0.1264, 0.3655, 0], ["V", "2a", 0, 0, 0.239], ["V", "2b", "1/3", "2/3", 0.5666], ["S", "2b", "1/3", "2/3", 0.209], ["S", "6c", 0.0685, 0.2021, 0.4884], ["S", "6c", 0.1262, 0.5967, 0.6871]], "relaxed_in": "r²SCAN+rVV10", "starting_structure": "a guess, made by putting other elements into another crystal's structure, and relaxing or resizing it with learned potentials"}, "ground_state": {"method": "r²SCAN+rVV10", "program": "dft", "energy_above_hull_meV_per_atom": 0, "magnetic_order": "ferromagnetic", "kind_of_order_is_decided_in_this_method": false}, "notes_on_the_results": {"notes": ["The fit is too poor for any of the figures below to be given as a value. Such a misfit comes from couplings of more than two spins, from orbitals that are filled differently in different orders, or from longer couplings than could be fitted.", "They are fitted to E = −Σ J e·e over pairs of unit vectors, so a positive J favours parallel spins. There are 3 couplings, out to 11.1 Å, which take in those of longer bonds. Of the couplings, 2 are too small to tell from none, and taken as none. The fit misses the energies by 26 meV per spin, where those energies span 160 meV per spin. The spins are V1 2.0 μB, by the orders' net moments.", "The chief couplings in meV, each with the first atom's number of such neighbours: V1–V1 +47.7 (2 at 2.97 Å).", "All of one atom's couplings add up to: V1 +95.5 meV.", "In the model this order is stable against every small turn, so no spiral, canting or other order lies lower.", "In a classical Monte Carlo (UppASD) it orders at 12 K, against 369 K in mean field. Its couplings of over a twentieth of the strongest join the spins only into chains. The Monte Carlo's figure then rests on what little holds the order together, and on the shape of the sample that was simulated, so it isn't given as a value. Whether and where the real crystal orders would also depend on quantum fluctuations and on the anisotropy, which is left out. The Curie–Weiss temperature is +369 K.", "Magnons, by UppASD's linear spin-wave theory without anisotropy: their band is 191 meV wide, and some spins twist almost freely, at least in one direction, so no stiffness is given for the long waves.", "The remaining notes are on the crystal's structure and ground state.", "The magnetic order is undecided, since the lowest states are too close to rank with confidence.", "A distortion to a lower symmetry shifts atoms by up to 0.02 Å, which is averaged out in the structure that is given.", "Calculated moments can open a gap as narrow as this crystal's in one that is really a metal, as r²SCAN's do in TaSe₂, though a real gap may also be wider."]}, "run_times": {"this_property": ["r²SCAN+rVV10 single point, 5 runs (48 atoms, spin-polarised): from 45 s to 2.4 min (both of those: 16 k-points) on 16 vCPUs (AMD EPYC), summing to 7.9 min.", "r²SCAN+rVV10 single point, 5 runs (spin-polarised): from 79 s to 5.9 min (both of those: 24 atoms, 45 k-points) on 16 vCPUs (AMD EPYC), summing to 16 min.", "UppASD, classical Heisenberg Monte Carlo temperature scan with the model's ground state and spin waves (2 spins and 2 couplings per cell, supercells of some thousands of spins): 24 s on 16 vCPUs (Intel Xeon).", "Together these used 6.4 vCPU-hours."]}}